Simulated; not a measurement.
{"material": "R-3m NaInSe₂(10-14) on P6₃/mmc TlInS₂(10-12)", "family": "junctions of semiconductors and insulators", "design": {"substrate": "TlInS2", "film": "NaInSe2", "fit": 1}, "method": "One abrupt interface between two stoichiometric slabs in vacuum, at 0 K, with the film strained to the substrate. Indices are on the axes of each space group's standard setting. Each crystal was relaxed beforehand in r²SCAN+rVV10 in VASP. The learned potential PET-MAD ranked its faces and endings, and with D3 chose the arrangement, and but for magnetic metals and some other magnets set the film's thinning and inner displacements and each slab's far face, which DFT holds as they are. r²SCAN+rVV10 in our DFT code (PAW, 480 eV, dipole correction) relaxed up to 6 Å on each side of the interface, and the same atoms of each slab alone, for up to three pairs of endings. The values are those of the pair with the highest work of separation less the cost of its two cuts, which is the potential's less what the bare slabs gain in DFT. Band edges are those of the unstrained bulk crystals in HSE06, plus any spin–orbit shift from r²SCAN in VASP, lined up by the atoms' potentials in each slab's middle, and followed to the interface along any field there.", "check_against_measurements": {"summary": "The valence offsets were compared with published measurements on 103 pairs, whatever face was measured, and the conduction offsets on 40, many of them derived from measured gaps. They were 0.91 and 0.93 eV off (root mean square). Half of the valence offsets were within 0.38 eV, but 19 missed by over 1 eV, and the worst by 3.9 eV. Sorted afterwards, those with a face that is said to be made neutral by a partly filled plane, or with a warning of a field, did no better than predicting no change, and those with a gap of over 6 eV were about 1.2 eV off. The work and the dipole are unchecked. About a fifth of the library was added after this comparison: most of its magnets, ordered alloys and semimetals, every crystal of over 24 atoms, and those with Pr, Nd or a noble gas.", "properties": {"valence offset": {"bar": "missed, with a mean error in a change of 0.92 eV, against a bar of 0.35 and 1.76 for predicting no change", "least_change_taken_as_resolved": "0.95 eV"}, "conduction offset": {"bar": "missed, with a mean error in a change of 0.70 eV, against a bar of 0.35 and 1.42 for predicting no change", "least_change_taken_as_resolved": "0.95 eV"}}}, "known_limit": "Our DFT code often warns that a k-mesh, which is shifted off Γ, lacks the crystal's symmetry. For 107 bulk crystals with that warning, the HSE06 gaps were within 0.1 eV of VASP's. Its effect on the slabs is untested.", "warnings": ["Spin–orbit coupling may close or invert TlInS₂'s gap, which these edges don't allow for, so they may be out by a few tenths of an eV.", "Nothing tests how far the two crystals would react in time, or whether this interface could be grown. Other faces, endings or oxygen contents can give very different values."], "caution": "Some of these results are doubtful; see the notes after them.", "substrate": {"formula": "TlInS2", "space_group": "P6_3/mmc", "lattice_lengths_A": [3.842, 3.842, 14.867], "face": "(10-12)", "cells_in_the_ending": 1, "outer_planes_before_relaxing": "S, TlS at 1.1 Å, In₂ at 1.6 Å, TlS at 2.1 Å (the cut goes through a plane of S₂, and leaves it partly filled, with S)", "on_the_relaxed_bare_face": "each element's outermost atom lies at a depth of 0.0 Å for S, 0.8 Å for Tl and 1.6 Å for In", "hse06_gap_eV": 0.78, "r2scan_rvv10_gap_without_spin_orbit_coupling_eV": 0.55, "spin_orbit_coupling_included": true, "bare_ionisation_energy_eV": 5.53, "bare_electron_affinity_eV": 4.74}, "film": {"formula": "NaInSe2", "space_group": "R-3m", "lattice_lengths_A": [3.979, 3.979, 20.692], "face": "(10-14)", "cells_in_the_ending": 1, "outer_planes_before_relaxing": "NaInSe₂, NaInSe₂ at 3.0 Å", "on_the_relaxed_bare_face": "each element's outermost atom lies at a depth of 0.0 Å for Se, 0.2 Å for Na and 0.5 Å for In", "note": "The lattice lengths are the unstrained crystal's, and the bare levels the strained film's.", "hse06_gap_eV": 1.78, "r2scan_rvv10_gap_without_spin_orbit_coupling_eV": 1.46, "spin_orbit_coupling_included": true, "bare_ionisation_energy_eV": 5.66, "bare_electron_affinity_eV": 3.87}, "fit": "2 cells of NaInSe₂(10-14) on 1 of TlInS₂(10-12), with [1-210] along [1-210], in 62.6 Å² and 128 atoms; the film is strained by −1.7% and −3.5% in the plane and +2.0% along its normal", "values": {"valence_offset_eV": -0.47, "conduction_offset_eV": 0.53, "work_of_separation_J_per_m2": 0.42, "shortest_distance_across_A": 2.8, "interface_dipole_eV": -0.34, "alignment": "straddling (type I), with the lower conduction edge in TlInS₂ and the higher valence edge in TlInS₂"}, "standard_errors": {}, "definitions": {"valence_offset_eV": "The film's valence edge less the substrate's.", "conduction_offset_eV": "The film's conduction edge less the substrate's.", "work_of_separation_J_per_m2": "The energy to part the interface into two relaxed slabs, with the film still strained.", "shortest_distance_across_A": "The shortest distance between an atom of the substrate and one of the film.", "interface_dipole_eV": "How far joining raises the film's levels against the substrate's, from where a common vacuum level puts them."}, "search": ["the learned potential PET-MAD, with D3's dispersion, relaxed 32 placings, and has a work of separation of 0.42 J/m² for this one", "TlInS₂ ends, before relaxing and in one cell of its face, in S, TlS at 1.1 Å, In₂ at 1.6 Å, TlS at 2.1 Å (the cut goes through a plane of S₂, and leaves it partly filled, with S)", "NaInSe₂ ends, before relaxing and in one cell of its face, in NaInSe₂, NaInSe₂ at 3.0 Å"], "other_endings": [], "bonding": "shortest distance across 2.80 Å (In–S, the film's atom first); contacts within 1.17 times their covalent radii and 0.7 Å of both atoms' shortest: In–S 1.6 per nm² at 2.80 Å, Na–S 1.6 per nm² at 3.11 Å, Na–Tl 1.6 per nm² at 3.55 Å", "structure": {"cell_A": [[3.842, 0.0, 0.0], [0.0, 16.288, 0.0], [0.0, 0.0, 60.48]], "symbols": "S Tl S In In S Tl S S Tl S In In S Tl S S Tl S In In S Tl S S Tl S In In S Tl S S Tl S In In S Tl S S Tl S In In S Tl S S Tl S In In S Tl S S Tl S In In S Tl S Se Na In Se Se Na In Se Se Na In Se Se Na In Se Se Na In Se Se Na In Se Se Na In Se Se Na In Se Se Na In Se Se Na In Se Se Na In Se Se Na In Se Se Na In Se Se Na In Se Se Na In Se Se Na In Se", "substrate_atoms": 64, "positions_from_the_learned_potential_A": [[1.92, 15.34, 6.58], [1.92, 1.99, 7.23], [3.84, 4.99, 7.61], [1.92, 6.44, 8.34], [3.84, 15.02, 8.16], [0.0, 8.37, 8.52], [1.93, 10.69, 8.49], [3.84, 0.9, 9.56], [1.92, 14.01, 9.78], [3.84, 3.78, 10.56], [1.92, 6.32, 10.88], [0.0, 8.12, 11.16], [1.92, 16.26, 11.18], [1.92, 9.87, 11.51], [0.0, 12.49, 11.63], [1.92, 2.21, 12.6], [3.84, 15.41, 12.77], [1.92, 5.19, 13.7], [0.0, 7.72, 13.78], [1.92, 9.49, 14.2], [3.84, 1.35, 14.2], [3.84, 11.26, 14.63], [1.92, 13.79, 14.71], [0.0, 3.57, 15.64], [1.92, 0.48, 15.8], [3.84, 6.55, 16.73], [1.92, 9.08, 16.82], [3.84, 10.85, 17.24], [1.92, 2.71, 17.24], [1.92, 12.62, 17.66], [0.0, 15.15, 17.75], [1.92, 4.93, 18.67], [3.84, 1.84, 18.84], [1.92, 7.91, 19.77], [0.0, 10.44, 19.85], [1.92, 12.21, 20.28], [3.84, 4.07, 20.28], [3.84, 13.98, 20.7], [1.92, 0.22, 20.78], [0.0, 6.29, 21.71], [1.92, 3.2, 21.88], [3.84, 9.27, 22.81], [1.92, 11.8, 22.89], [3.84, 13.57, 23.31], [1.92, 5.43, 23.31], [1.92, 15.34, 23.74], [0.0, 1.58, 23.82], [1.92, 7.65, 24.75], [3.84, 4.56, 24.92], [1.93, 10.68, 25.9], [3.83, 13.17, 26.0], [1.89, 14.89, 26.36], [0.02, 6.8, 26.29], [3.79, 0.42, 26.7], [1.88, 2.95, 26.93], [0.02, 9.06, 27.79], [1.97, 5.86, 27.84], [3.75, 12.36, 29.59], [1.87, 14.64, 29.03], [3.7, 0.24, 29.22], [2.02, 7.95, 29.23], [1.74, 1.73, 29.99], [3.83, 4.57, 30.11], [0.13, 7.59, 30.84], [0.3, 13.3, 53.9], [2.22, 15.51, 53.68], [2.22, 11.55, 53.39], [0.3, 1.46, 53.58], [2.22, 11.41, 50.71], [0.3, 13.58, 50.84], [0.3, 1.33, 50.78], [2.22, 15.73, 50.67], [0.3, 1.34, 47.93], [2.22, 11.66, 47.84], [2.22, 15.73, 47.84], [0.3, 13.83, 47.75], [2.22, 15.75, 45.0], [0.3, 1.64, 44.91], [0.3, 13.85, 44.91], [2.22, 11.96, 44.82], [0.3, 13.87, 42.08], [2.22, 16.05, 41.99], [2.22, 11.97, 41.99], [0.3, 1.93, 41.9], [2.22, 11.99, 39.15], [0.3, 14.17, 39.06], [0.3, 1.95, 39.06], [2.22, 0.06, 38.97], [0.32, 1.94, 36.2], [2.23, 12.21, 36.16], [2.24, 0.07, 36.1], [0.33, 14.37, 36.11], [2.28, 16.24, 33.33], [0.4, 2.16, 32.7], [0.34, 14.33, 33.44], [2.25, 12.58, 32.7], [0.3, 5.16, 53.9], [2.22, 7.37, 53.68], [2.22, 3.4, 53.39], [0.3, 9.61, 53.58], [2.22, 3.27, 50.71], [0.3, 5.44, 50.84], [0.3, 9.47, 50.78], [2.22, 7.58, 50.67], [0.3, 9.48, 47.93], [2.22, 3.51, 47.84], [2.22, 7.58, 47.84], [0.3, 5.69, 47.75], [2.22, 7.6, 45.0], [0.3, 9.78, 44.91], [0.3, 5.71, 44.91], [2.22, 3.81, 44.82], [0.3, 5.73, 42.08], [2.22, 7.9, 41.99], [2.22, 3.83, 41.99], [0.3, 10.08, 41.9], [2.22, 3.85, 39.15], [0.3, 6.02, 39.06], [0.3, 10.09, 39.06], [2.22, 8.2, 38.97], [0.29, 10.11, 36.31], [2.22, 4.09, 35.93], [2.21, 8.16, 36.23], [0.29, 6.21, 36.14], [2.18, 8.3, 33.6], [0.27, 10.38, 33.26], [0.26, 6.41, 33.35], [2.18, 4.55, 32.88]], "relaxed_positions_A": [[1.92, 15.34, 6.58], [1.92, 1.99, 7.23], [3.84, 4.99, 7.61], [1.92, 6.44, 8.34], [3.84, 15.02, 8.16], [0.0, 8.37, 8.52], [1.93, 10.69, 8.49], [3.84, 0.9, 9.56], [1.92, 14.01, 9.78], [3.84, 3.78, 10.56], [1.92, 6.32, 10.88], [0.0, 8.12, 11.16], [1.92, 16.26, 11.18], [1.92, 9.87, 11.51], [0.0, 12.49, 11.63], [1.92, 2.21, 12.6], [3.84, 15.41, 12.77], [1.92, 5.19, 13.7], [0.0, 7.72, 13.78], [1.92, 9.49, 14.2], [3.84, 1.35, 14.2], [3.84, 11.26, 14.63], [1.92, 13.79, 14.71], [0.0, 3.57, 15.64], [1.92, 0.48, 15.8], [3.84, 6.55, 16.73], [1.92, 9.08, 16.82], [3.84, 10.85, 17.24], [1.92, 2.71, 17.24], [1.92, 12.62, 17.66], [0.0, 15.15, 17.75], [1.92, 4.93, 18.67], [3.84, 1.84, 18.84], [1.92, 7.91, 19.77], [0.0, 10.44, 19.85], [1.92, 12.21, 20.28], [3.84, 4.07, 20.28], [3.84, 13.98, 20.7], [1.92, 0.22, 20.78], [0.0, 6.29, 21.71], [1.92, 3.2, 21.88], [3.84, 9.27, 22.81], [1.92, 11.8, 22.89], [3.84, 13.57, 23.31], [1.92, 5.43, 23.31], [1.92, 15.34, 23.74], [0.0, 1.58, 23.82], [1.92, 7.65, 24.75], [3.84, 4.56, 24.92], [1.93, 10.66, 25.91], [3.83, 13.16, 26.0], [1.89, 14.88, 26.37], [0.02, 6.8, 26.3], [3.79, 0.41, 26.7], [1.88, 2.95, 26.94], [0.03, 9.08, 27.78], [1.97, 5.86, 27.84], [3.75, 12.38, 29.6], [1.88, 14.62, 29.05], [3.7, 0.23, 29.23], [2.02, 7.96, 29.24], [1.75, 1.72, 29.97], [3.84, 4.56, 30.14], [0.14, 7.57, 30.83], [0.31, 13.27, 53.92], [2.23, 15.48, 53.7], [2.23, 11.52, 53.41], [0.31, 1.43, 53.59], [2.23, 11.38, 50.73], [0.31, 13.55, 50.85], [0.31, 1.3, 50.8], [2.23, 15.7, 50.69], [0.31, 1.31, 47.95], [2.23, 11.63, 47.86], [2.23, 15.7, 47.85], [0.3, 13.8, 47.77], [2.23, 15.72, 45.02], [0.3, 1.61, 44.93], [0.3, 13.82, 44.93], [2.22, 11.93, 44.84], [0.31, 13.84, 42.1], [2.23, 16.02, 42.01], [2.23, 11.94, 42.0], [0.3, 1.9, 41.92], [2.23, 11.96, 39.17], [0.3, 14.14, 39.08], [0.3, 1.92, 39.08], [2.22, 0.03, 38.99], [0.32, 1.92, 36.2], [2.23, 12.2, 36.17], [2.24, 0.06, 36.13], [0.33, 14.35, 36.1], [2.28, 16.25, 33.32], [0.38, 2.16, 32.72], [0.34, 14.34, 33.43], [2.24, 12.6, 32.67], [0.31, 5.13, 53.92], [2.23, 7.34, 53.7], [2.23, 3.37, 53.41], [0.31, 9.58, 53.59], [2.23, 3.24, 50.73], [0.31, 5.41, 50.85], [0.31, 9.44, 50.8], [2.23, 7.56, 50.69], [0.31, 9.45, 47.95], [2.23, 3.48, 47.86], [2.23, 7.55, 47.85], [0.3, 5.66, 47.77], [2.23, 7.57, 45.02], [0.3, 9.75, 44.93], [0.3, 5.68, 44.93], [2.22, 3.78, 44.84], [0.31, 5.7, 42.1], [2.23, 7.87, 42.01], [2.23, 3.8, 42.0], [0.3, 10.05, 41.92], [2.23, 3.82, 39.17], [0.3, 6.0, 39.08], [0.3, 10.07, 39.08], [2.22, 8.17, 38.99], [0.29, 10.11, 36.31], [2.22, 4.08, 35.95], [2.21, 8.16, 36.25], [0.28, 6.2, 36.14], [2.18, 8.3, 33.6], [0.28, 10.39, 33.25], [0.26, 6.42, 33.37], [2.17, 4.56, 32.86]], "largest_force_eV_per_A": 0.076}, "notes_on_the_results": {"warnings": ["TlInS₂'s bare levels, and so the dipole, are those of its partly filled plane, and may be far from a real surface's. So may the line-up, where the crystals hardly bond."]}, "run_times": ["structure search with the learned potential PET-MAD and D3 (128 atoms): 174 s on 16 vCPUs (AMD EPYC).", "r²SCAN+rVV10 potentials and edges of a bulk crystal in our DFT code, 2 runs (4 to 8 atoms): 5 to 10 s each on 16 vCPUs (AMD EPYC).", "HSE06 band edges of a bulk crystal in our DFT code, 2 runs (4 to 8 atoms): 7 to 12 s each on 16 vCPUs (AMD EPYC).", "r²SCAN+rVV10 relaxation of a slab in our DFT code, 3 runs (64 to 128 atoms): 67 to 359 s each on 16 vCPUs (Intel Xeon).", "r²SCAN+rVV10 single point of a slab in our DFT code, 3 runs (64 to 128 atoms): 41 to 333 s each on 16 vCPUs (AMD EPYC, Intel Xeon)."]}